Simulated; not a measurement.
{"formula": "Mn2Pd9Al", "space_group": "P4/mmm", "property": "orbital make-up of the electronic states", "method": {"name": "r²SCAN, with Löwdin's projections of the states", "program": "our DFT code", "known_error": "In our tests on 61 crystals, our DFT code and VASP agreed within 0.05 eV on a centre and 1 point on a share nine times in ten, but another choice of orbitals often changes a share by 10 to 60% of itself, and typically moves a centre by 0.1 eV, or by 0.3 for an early metal's d and 0.7 for a metal's p."}, "notes": ["Our DFT code projects the states on free atoms' orbitals, made orthogonal by Löwdin's method, and our own script averages over energy, so counts and shares are approximate.", "A shell's centre is the mean energy of the middle 80% of its filled states, over all its element's atoms, and its marks are the means around their 10% and 90% points. Its count includes its share of the bonds, so a formally empty shell has one too.", "Energies are from the Fermi level, and states are counted down to −12 eV, or −17 for Al 3p. A shell may have gaps between its marks, so its centre is a mean and needn't be a level. Weight in a distant band can pull a mark far out, and the centre too.", "Densities of states are of both spins, and are converged to about 5%, except beside narrow peaks and in dips. Those at the Fermi level are averaged over about 0.1 eV, so beside a steep edge they take in its tail.", "The rest of the states lies in shells that aren't named, such as most elements' outer s, or in no orbital, as between the atoms. Most metals' empty p shells aren't projected on, so their neighbours' counts and shares take in part of that weight.", "The remaining notes are on the crystal's structure and ground state.", "r²SCAN can give a metal moments that are too large, or that the real one lacks, and can choose the wrong order."], "caution": "The crystal's structure or ground state is in some doubt; see the notes after the results.", "structure": {"cell": {"a": 3.901, "c": 11.601}, "sites": [["Mn", "2g", 0, 0, 0.3318], ["Pd", "1c", 0.5, 0.5, 0], ["Pd", "2e", 0, 0.5, 0.5], ["Pd", "2h", 0.5, 0.5, 0.332], ["Pd", "4i", 0, 0.5, 0.1632], ["Al", "1a", 0, 0, 0]], "relaxed_in": "r²SCAN", "starting_structure": "a guess, made by putting other elements into a known structure and scaling its cell"}, "values": {"filled_shells": {"Mn 3d": {"electrons_per_atom": 5.4, "centre_eV": -2.92, "lower_mark_eV": -4.7, "upper_mark_eV": -1.1}, "Pd 4d": {"electrons_per_atom": 9.3, "centre_eV": -2.75, "lower_mark_eV": -4.7, "upper_mark_eV": -0.8}, "Al 3p": {"electrons_per_atom": 1.9, "centre_eV": -3.94, "lower_mark_eV": -5.8, "upper_mark_eV": -1.2}}, "states_at_the_fermi_level_per_eV_per_atom": 0.78, "mean_states_per_eV_per_atom_in_ranges_from_the_fermi_level": {"−1.5 to 0 eV": 1.34, "−0.3 to 0 eV": 0.96, "0 to 0.3 eV": 0.53, "0 to 1.5 eV": 0.29}, "shares_at_the_fermi_level_percent": {"Pd 4d": 78, "Mn 3d": 4, "Al 3p": 2, "the rest": 15}, "states_at_the_fermi_level_per_eV_per_atom_of_its_element": {"Mn 3d": 0.21, "Pd 4d": 0.81, "Al 3p": 0.18}}, "ground_state": {"method": "r²SCAN", "program": "our DFT code", "energy_above_hull_meV_per_atom": 17, "magnetic_order": "antiferromagnetic", "kind_of_order_is_decided_in_this_method": false}, "notes_on_the_results": {"notes": ["Within 1.5 eV of the Fermi level the density of states, per eV and atom and averaged over about 0.1 eV, is highest (2.07) at the lower end of that range. Within 1.5 eV of the Fermi level it is lowest (0.16) at +1.40 eV.", "The remaining notes are on the crystal's structure and ground state.", "The magnetic order is undecided, since the lowest states are too close to rank with confidence."]}, "run_times": {"this_property": ["Our DFT code, r²SCAN single point with density of states (24 atoms, 243 k-points, 867-point k-mesh for the density of states, spin-polarised): 57 s on 16 vCPUs (AMD EPYC)."]}}